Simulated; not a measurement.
{"formula": "Sc2MnSi", "space_group": "Amm2", "property": "magnetic ground state among collinear orders", "method": {"name": "r²SCAN", "program": "dft", "known_error": "On metals of V to Ni other than oxides and halides in our tests, it told rightly whether a magnet has a net moment or is an antiferromagnet in 82 of 96, made strong magnets' net moments 14% too large on average, and gave moments to 13 of 22 that have no magnetic order. Its competing phases and elements may have used any of our builds. Put on one zero, their energies agreed within 0.13 meV per atom in nine of ten, but about one magnetic run in fifty ended in another state."}, "notes": ["The moments are spins alone, and a site's is that within a sphere whose radius is about 0.4 of its atom's shortest bond.", "A label such as Sc1 counts that element's sites, in the structure's order.", "Moments that are too large can reverse the polarisation's sign, as they do in iron.", "In our tests r²SCAN made most magnetic metals' net moments too large, a few by over half. A weak moment can be several times too large, and even a large one may not be real."], "caution": "Some of these results are doubtful; see the notes after them.", "values": {"magnetic_order": "ferromagnetic", "kind_of_order_is_decided_in_this_method": true, "net_moment_μB_per_formula_unit": 2.66, "magnetisation_T": 0.41, "site_moments_μB": {"Sc1": -0.25, "Sc2": -0.29, "Mn": 3.49}, "spin_polarisation_at_fermi_level_percent": -43, "list_of_orders": [{"order": "parallel spins", "energy_meV_per_magnetic_atom": 0}, {"order": "spins opposed in none of the Mn–Mn pairs at 3.46 Å, none at 4.14 Å and half at 5.53 Å", "energy_meV_per_magnetic_atom": 57}, {"order": "spins opposed in none of the Mn–Mn pairs at 3.46 Å, none at 4.14 Å and all at 5.53 Å", "energy_meV_per_magnetic_atom": 103}, {"order": "spins opposed in half of the Mn–Mn pairs at 3.46 Å, none at 4.14 Å and 1/4 at 5.53 Å", "energy_meV_per_magnetic_atom": 142}, {"order": "spins opposed in all of the Mn–Mn pairs at 3.46 Å, all at 4.14 Å and half at 5.53 Å", "energy_meV_per_magnetic_atom": 167}]}, "structure": {"cell": {"a": 4.128, "b": 3.477, "c": 10.485}, "sites": [["Sc", "2a", 0, 0, 0], ["Sc", "2b", 0.5, 0, 0.2982], ["Mn", "2a", 0, 0, 0.7159], ["Si", "2b", 0.5, 0, 0.5795]], "relaxed_in": "r²SCAN", "starting_structure": "a guess, made by putting other elements into a known structure and scaling its cell"}, "ground_state": {"method": "r²SCAN", "program": "dft", "energy_above_hull_meV_per_atom": 96}, "notes_on_the_results": {"notes": ["By their coarse meshes of k-points, the list's energies can be several meV off.", "The polarisation is averaged over about 0.1 eV, and is negative since it favours the minority spin.", "The crystal's relaxation moved far from the starting structure.", "The opposed moments on Sc are too small to count in the order's name, and over 0.5 μB they would make it ferrimagnetic.", "This is the lowest state found from 14 collinear starts. The list's distances and energies, per Mn, are from rougher runs with fewer k-points, on the structure relaxed from parallel spins. With the two compared states relaxed and with the full k-points, the best other state of short period (spins opposed in none of the pairs at 3.46 Å, none at 4.14 Å and all at 5.53 Å) lies 93 meV per Mn higher. An order that turns over less often, as with two layers up and two down, or unevenly, as with one spin in four, lies closer to parallel spins, at +57 meV per Mn in the rougher runs, but isn't counted as the best other state. The list leaves out further states, from +199 up."]}}